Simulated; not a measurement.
{"property": "how strain changes a point defect's energies", "host": "α-quartz", "formula": "SiO2", "defect": "an interstitial Ag", "symbol": "Ag_i", "method": "Plane-wave PAW DFT, in a supercell of 144 sites with one k-point away from Γ, Gaussian smearing of 0.01 eV and no symmetry, at 0 K and without vibrations, dispersion or spin–orbit coupling. Each charge starts from its own lowest site, structure and spin, which a search of many sites, rebonded shapes and random moves had found in r²SCAN and HSE06, without strain. HSE06 relaxed the atoms to 0.005 eV/Å without strain, and to 0.01 at each strain of the series. DD-r²SCAN and r²SCAN each moved the atoms again, without strain. Each method has its own lattice and elastic constants, and its cutoff's middle is 510 eV in HSE06, 570 eV in DD-r²SCAN and 570 eV in r²SCAN. DD-r²SCAN is a dielectric-dependent global hybrid on r²SCAN, whose 41.7% of exact exchange is the inverse of r²SCAN's optical permittivity. G₀W₀ gives only the slope of the host's gap, on r²SCAN's orbitals and lattice and among 4×4×2 k-points, and warned that its gap or screening isn't converged. Each relaxed cell was searched for lower electronic states, with an open shell's net spin held. A strained one starts from the unstrained structure and magnetic order, so another form may come lower under strain. Dipoles come from the stress less the perfect supercell's, averaged over the defect's own symmetry. Charged formation energies have Kumagai and Oba's correction, with r²SCAN's static permittivity and its slope in the strain. Their dipoles take the band edge's own slope, in place of the program's estimated offset.", "known_error": "Against measurements, and as a share of their mean size, HSE06 missed the volumes of 12 dopants in Si, Ge, GaAs and diamond by 20% on average, the pressure shifts of 16 levels in Si, Ge, GaAs and InP by 19%, and the traceless dipoles of 6 defects in Si and diamond by 26%, with every clear sign right. Most of those levels' shifts are largely the band's own. No other host was checked, and so no oxide or nitride.", "definitions": "Strain and stress are positive in tension. The conventional cell's a lies along x and its b in the plane of x and y, and tensors are listed as xx, yy, zz, yz, xz and xy. The elastic dipole is minus the formation energy's slope in the strain, with the atoms' chemical potentials fixed. The relaxation volume is that energy's slope in the pressure, where 1 Å³ is 6.24 meV/GPa. It's the crystal's change of volume at a fixed number of sites. An atom's listed neighbours are only its nearest, and may leave out bonds that are over about a tenth longer. A charged defect's values depend on where its electrons go, and have the Fermi level tied to the valence band's top unless they name the conduction band. Where a strain splits either edge, dipoles and slopes take its mean, while the series takes the highest valence state and the lowest conduction one. Under biaxial strain the crystal is a film on the named plane with a free face, and under uniaxial stress a bar along the named direction with free sides, both by linear elasticity. Slopes are for the printed orientation under each equivalent plane or direction. The series takes at each sign the one that lowers the energy most, as if the defect could turn. Each charge is oriented and turned by itself, so the difference of two charges' printed slopes needn't be a level's. The values hold only for the printed form and its copies under the host's symmetry. Any form on an unlike site or along an unlike bond wasn't strained, though it can lie close in energy and have slopes of the other sign.", "notes": ["In this host relaxation volumes, and the slopes that follow from them, can depend on the supercell's size. In r²SCAN a larger supercell changed 5 of 14 tested states' relaxation volumes in this host by 12 to 26%.", "A charged state's volume from the pressure series' energies is rough in this host. A level that involves a strongly relaxed state can depend on the cell. ", "At the charge -1: The search had doubts of its own about this state, such as a rearranged host or a poor fit to a point charge.", "All the methods share a supercell and k-point that needn't have the host's symmetry. Where an unpaired electron has nearly equal orbitals to choose from, that can pick one or turn the dipole.", "At a biaxial strain of +2% in HSE06, the charge -1 may have changed its form, as an atom moved 0.31 Å.", "In HSE06 the relaxation volume of the charge +2 is 5.6 Å³ by the energies at the two pressures, against 7.7 by the stress, so it's unsure or changes quickly with the volume."], "host_crystal": {"space_group": "P3_221", "a_b_c_Å": {"HSE06": [4.982, 4.982, 5.467], "DD-r²SCAN": [4.904, 4.904, 5.392], "r²SCAN": [4.919, 4.919, 5.416]}, "volume_per_atom_Å3": {"HSE06": 13.06, "DD-r²SCAN": 12.48, "r²SCAN": 12.61}, "bulk_modulus_GPa": {"HSE06": 32, "DD-r²SCAN": 36, "r²SCAN": 38}, "elastic_constants_in_HSE06_GPa": {"C11": 87, "C12": -3, "C13": 7, "C14": 20, "C24": -20, "C33": 94, "C44": 55, "C56": 20, "C66": 45}, "band_gap_eV": {"HSE06": 7.7, "DD-r²SCAN": 10.63, "r²SCAN": 6.61}, "gap_under_pressure_meV_per_GPa": {"HSE06": 105.0, "DD-r²SCAN": 129.0, "r²SCAN": 93.1, "G₀W₀": 77.2}, "dipole_to_add_per_unit_charge_for_the_conduction_band_in_HSE06_eV": [3.5, 3.5, 3.0, 0.0, 0.0, 0.0]}, "states": [{"charge": 2, "net_spin_μB": 1, "structure_in_HSE06": {"point_group_within_0.04_Å": "2", "in_words": "One Ag lies between the sites, with 2 O at 2.06 Å and 1 O at 2.43 Å. The largest moments, in μB, are 0.54 on Ag, 0.12 on O and 0.12 on O.", "nearest_atoms_Å": ["Ag 0.00 0.00 0.00", "O -1.79 -1.01 0.20", "O 1.77 1.04 -0.20", "O -1.56 0.56 -1.78"]}, "Bader_charges_and_volumes_in_HSE06": "Ag +1.14 e and 16.3 Å³; the perfect host's O -1.68 e and 18.2 Å³; the perfect host's Si +3.35 e and 2.7 Å³", "elastic_dipole_eV": {"HSE06": [3.7, 0.9, -0.4, -0.3, -0.6, 2.4], "DD-r²SCAN": [4.1, 0.8, -0.2, -0.3, -0.6, 2.8], "r²SCAN": [4.5, 1.1, 0.6, -0.3, -0.6, 2.9]}, "relaxation_volume_Å3": {"HSE06": 7.7, "DD-r²SCAN": 7.5, "r²SCAN": 9.2}, "relaxation_volume_with_the_Fermi_level_at_the_conduction_band_Å3": {"HSE06": 41.4, "DD-r²SCAN": 48.9, "r²SCAN": 39.0}, "slopes_of_the_formation_energy": {"meV_per_%_of_biaxial_strain": {"(0 0 1)": {"HSE06": -48, "DD-r²SCAN": -49, "r²SCAN": -54}}, "meV_per_%_of_strain_under_uniaxial_stress": {"[1 0 0], [1 1 0]": {"HSE06": -39, "DD-r²SCAN": -41, "r²SCAN": -44}, "[0 1 0]": {"HSE06": 9, "DD-r²SCAN": 19, "r²SCAN": 19}}}}, {"charge": 1, "net_spin_μB": 0, "structure_in_HSE06": {"point_group_within_0.1_Å": "2", "in_words": "One Ag lies between the sites, with 2 O at 2.24 Å and 4 O at 2.53 to 2.60 Å. One O has 2 Si at 1.65 Å and 1 Ag at 2.24 Å, and lies 0.44 Å from a site of O, which in the perfect crystal has 2 neighbours at a mean 1.61 Å. The host's other largest moves are O by 0.43 Å, Si by 0.32 Å and Si by 0.31 Å.", "nearest_atoms_Å": ["Ag -0.98 -0.55 0.07", "O 0.98 0.55 -0.07", "Si 0.62 1.73 1.03", "Si 1.83 -0.66 -0.79", "O -2.90 -1.68 0.29", "O -2.67 -0.03 -1.75", "O 0.75 -1.69 -1.45", "O -0.59 1.15 1.96", "O -0.84 -2.59 1.67", "Si -2.27 -3.01 1.02"]}, "Bader_charges_and_volumes_in_HSE06": "Ag +0.72 e and 18.9 Å³; O -1.64 e and 15.2 Å³", "elastic_dipole_eV": {"HSE06": [6.1, 3.3, 2.2, -0.4, -0.6, 2.2], "DD-r²SCAN": [7.0, 3.8, 2.6, -0.3, -0.4, 2.8], "r²SCAN": [6.6, 3.6, 2.8, 0.1, 0.1, 2.6]}, "relaxation_volume_Å3": {"HSE06": 20.1, "DD-r²SCAN": 20.5, "r²SCAN": 18.7}, "relaxation_volume_with_the_Fermi_level_at_the_conduction_band_Å3": {"HSE06": 36.9, "DD-r²SCAN": 41.2, "r²SCAN": 33.6}, "slopes_of_the_formation_energy": {"meV_per_%_of_biaxial_strain": {"(0 0 1)": {"HSE06": -91, "DD-r²SCAN": -104, "r²SCAN": -95}}, "meV_per_%_of_strain_under_uniaxial_stress": {"[1 0 0]": {"HSE06": -60, "DD-r²SCAN": -64, "r²SCAN": -57}, "[1 1 0]": {"HSE06": -57, "DD-r²SCAN": -64, "r²SCAN": -57}, "[0 1 0]": {"HSE06": -14, "DD-r²SCAN": -6, "r²SCAN": -5}}}}, {"charge": -1, "net_spin_μB": 0, "structure_in_HSE06": {"point_group_within_0.1_Å": "1", "in_words": "One Ag lies between the sites, with 1 Si at 2.35 Å, 1 O at 2.40 Å and 1 O at 2.81 Å. One O has 2 Si at 1.60 to 1.68 Å, and lies 0.59 Å from a site of O, which in the perfect crystal has 2 neighbours at a mean 1.61 Å. One O lies between the sites, with 1 Si at 1.55 Å and 1 Si at 1.77 Å. A site of O, which in the perfect crystal has 2 neighbours at a mean 1.61 Å, is empty, with 1 Si at 1.60 Å from its middle. A site of Si, which in the perfect crystal has 4 neighbours at a mean 1.61 Å, is empty, with 3 O at 1.67 to 1.69 Å from its middle. In all, the count of empty sites is 2, and that of guests and atoms off their own sites 4. The host's other largest moves are O by 0.53 Å, O by 0.52 Å, O by 0.40 Å and O by 0.37 Å.", "nearest_atoms_Å": ["Si 0.37 0.25 -0.17", "O 2.35 1.73 2.61", "O 1.44 1.13 0.55", "Ag -2.18 -0.95 -1.03", "O 0.40 -1.29 0.27", "Si -1.78 -2.74 -2.51", "Si 0.84 1.77 3.13", "O -1.14 0.80 0.24", "O 0.44 0.34 -1.79", "Si 3.01 1.77 1.06", "O 0.85 2.77 4.40", "O -0.31 2.41 2.17", "O -4.61 -1.20 0.36", "O -2.68 -2.55 -3.89"]}, "Bader_charges_and_volumes_in_HSE06": "Ag +0.13 e and 25.4 Å³; O -1.66 e and 16.2 Å³; O -1.67 e and 14.3 Å³", "elastic_dipole_eV": {"HSE06": [6.3, 14.2, 10.0, 3.6, 1.3, -0.8], "DD-r²SCAN": [6.7, 14.9, 10.6, 3.9, -0.3, -0.9], "r²SCAN": [6.8, 14.7, 10.5, 3.6, -0.8, -0.9]}, "relaxation_volume_Å3": {"HSE06": 51.0, "DD-r²SCAN": 47.9, "r²SCAN": 44.8}, "relaxation_volume_with_the_Fermi_level_at_the_conduction_band_Å3": {"HSE06": 34.2, "DD-r²SCAN": 27.3, "r²SCAN": 29.9}, "slopes_of_the_formation_energy": {"meV_per_%_of_biaxial_strain": {"(0 0 1)": {"HSE06": -190, "DD-r²SCAN": -199, "r²SCAN": -190}}, "meV_per_%_of_strain_under_uniaxial_stress": {"[1 0 0]": {"HSE06": -36, "DD-r²SCAN": -22, "r²SCAN": -21}, "[1 1 0]": {"HSE06": -107, "DD-r²SCAN": -108, "r²SCAN": -102}, "[0 1 0]": {"HSE06": -129, "DD-r²SCAN": -125, "r²SCAN": -115}}}}], "levels": [{"transition": "(+2/+1)", "notes": ["In r²SCAN it lies outside the gap."], "above_the_valence_band_eV": {"HSE06": 0.11, "DD-r²SCAN": 1.6, "r²SCAN": -0.39}, "growth_of_its_distance_from_the_valence_band_meV_per_GPa": {"HSE06": 77, "DD-r²SCAN": 81, "r²SCAN": 59}, "growth_of_its_distance_from_the_conduction_band_meV_per_GPa": {"HSE06": 28, "DD-r²SCAN": 48, "r²SCAN": 34}}, {"transition": "(+1/-1)", "above_the_valence_band_eV": {"HSE06": 5.51, "DD-r²SCAN": 7.52, "r²SCAN": 4.72}, "growth_of_its_distance_from_the_valence_band_meV_per_GPa": {"HSE06": 96, "DD-r²SCAN": 86, "r²SCAN": 82}, "growth_of_its_distance_from_the_conduction_band_meV_per_GPa": {"HSE06": 9, "DD-r²SCAN": 43, "r²SCAN": 12}}], "agreement_of_the_methods": "Each of the defect's volumes and slopes has 3 methods. Of the 21 that aren't close to zero, they agree on every sign, and their range is a median 15% of the largest size. They agree on the order of the charges' volumes.", "series_in_HSE06": {"hydrostatic_pressure": {"volume_change_%": [-1.5, 0.0, 1.5], "pressure_GPa": [0.52, 0.0, -0.45], "band_gap_eV": [7.754, 7.702, 7.649], "charge_+2": {"change_in_formation_energy_meV": [23, 0, -10], "the_same_at_the_conduction_band_meV": [126, 0, -117], "mean_distance_from_Ag_to_its_2_nearest_O_Å": [2.06, 2.062, 2.063]}, "charge_+1": {"change_in_formation_energy_meV": [60, 0, -51], "the_same_at_the_conduction_band_meV": [112, 0, -104], "mean_distance_from_Ag_to_its_2_nearest_O_Å": [2.234, 2.242, 2.248]}, "charge_-1": {"change_in_formation_energy_meV": [152, 0, -156], "mean_distance_from_Ag_to_its_1_nearest_Si_Å": [2.349, 2.351, 2.352]}, "(+2/+1)_above_the_valence_band_eV": [0.145, 0.108, 0.067], "(+1/-1)_above_the_valence_band_eV": [5.555, 5.456]}, "biaxial_strain_on_(0 0 1)": {"strain_%": [-2.0, -1.0, 0.0, 1.0, 2.0], "stress_GPa": [-1.82, -0.88, 0.0, 0.78, 1.53], "volume_change_per_unit_strain": 1.85, "band_gap_eV": [7.834, 7.768, 7.702, 7.633, 7.55], "rise_of_the_valence_top_beyond_its_mean_slope_meV": [-1, -1, 0, 4, 21], "charge_+2": {"change_in_formation_energy_meV": [100, 47, 0, -34, -33], "the_same_at_the_conduction_band_meV": [364, 178, 0, -172, -338], "mean_distance_from_Ag_to_its_2_nearest_O_Å": [2.056, 2.059, 2.062, 2.064, 2.064]}, "charge_+1": {"change_in_formation_energy_meV": [192, 92, 0, -79, -134], "the_same_at_the_conduction_band_meV": [324, 158, 0, -149, -287], "mean_distance_from_Ag_to_its_2_nearest_O_Å": [2.213, 2.228, 2.242, 2.252, 2.258]}, "charge_-1": {"change_in_formation_energy_meV": [383, 189, 0, -195, -394], "mean_distance_from_Ag_to_its_1_nearest_Si_Å": [2.346, 2.349, 2.351, 2.353, 2.353]}, "(+2/+1)_above_the_valence_band_eV": [0.199, 0.153, 0.108, 0.062, 0.006]}, "uniaxial_stress_along_[1 0 0]_unless_another_is_named": {"strain_%": [-1.0, 0.0, 1.0], "stress_GPa": [-0.8, 0.0, 0.8], "volume_change_per_unit_strain": 0.89, "band_gap_eV": [7.733, 7.702, 7.657], "rise_of_the_valence_top_beyond_its_mean_slope_meV": [0, 0, 13], "charge_+2": {"direction": ["[0 1 0]", null, "[1 0 0]"], "change_in_formation_energy_meV": [-11, 0, -8], "the_same_at_the_conduction_band_meV": [51, 0, -99], "mean_distance_from_Ag_to_its_2_nearest_O_Å": [2.063, 2.062, 2.063]}, "charge_+1": {"direction": ["[0 1 0]", null, "[1 0 0]"], "change_in_formation_energy_meV": [11, 0, -45], "the_same_at_the_conduction_band_meV": [42, 0, -91], "mean_distance_from_Ag_to_its_2_nearest_O_Å": [2.249, 2.242, 2.257]}, "charge_-1": {"direction": ["[1 0 0]", null, "[0 1 0]"], "change_in_formation_energy_meV": [38, 0, -143], "mean_distance_from_Ag_to_its_1_nearest_Si_Å": [2.351, 2.351, 2.351]}, "(+2/+1)_above_the_valence_band_eV": [0.13, 0.108, 0.071]}}, "run_times": ["HSE06 relaxation and search for lower states of the perfect supercell, in the DFT code (144 atoms): 24 s on one H200.", "HSE06 relaxation and search for lower states, in the DFT code, 3 runs (145 atoms): 26 to 27 s each on one H100.", "HSE06 relaxations and searches for lower states under strain of the perfect supercell, in the DFT code (144 atoms): 37 s on one H100.", "HSE06 relaxations and searches for lower states under strain of the perfect supercell, in the DFT code, 3 runs (144 atoms): 38 to 68 s each on one H200.", "HSE06 relaxations and searches for lower states under strain, in the DFT code, 3 runs (145 atoms): 141 to 146 s each on one H100.", "DD-r²SCAN relaxation and search for lower states of the perfect supercell, in the DFT code (144 atoms): 47 s on one H200.", "DD-r²SCAN relaxation and search for lower states, in the DFT code, 3 runs (145 atoms): 39 to 49 s each on one H100.", "r²SCAN relaxation and search for lower states of the perfect supercell, in the DFT code (144 atoms): 97 s on 8 vCPUs (AMD EPYC).", "r²SCAN relaxation and search for lower states, in the DFT code, 3 runs (145 atoms): 104 to 399 s each on 8 vCPUs (AMD EPYC, Intel Xeon)."]}